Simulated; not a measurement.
{"material": "I-42m V₃S(110) on I-42d AgInTe₂(001)", "family": "metals on semiconductors and insulators", "design": {"substrate": "AgInTe2", "film": "V3S", "fit": 1}, "method": "One abrupt interface between two stoichiometric slabs in vacuum, at 0 K, with the film strained to the substrate. Indices are on the axes of each space group's standard setting. Each crystal was relaxed beforehand in r²SCAN+rVV10 in VASP. The learned potential PET-MAD ranked its faces and endings, and with D3 chose the arrangement, and but for magnetic metals and some other magnets set the film's thinning and inner displacements and each slab's far face, which DFT holds as they are. r²SCAN+rVV10 in our DFT code (PAW, 480 eV, dipole correction) relaxed up to 6 Å on each side of the interface, and the same atoms of each slab alone, for up to three pairs of endings. The values are those of the pair with the highest work of separation less the cost of its two cuts, which is the potential's less what the bare slabs gain in DFT. Band edges are those of the unstrained bulk crystals in HSE06, plus any spin–orbit shift from r²SCAN in VASP, lined up by the atoms' potentials in each slab's middle, and followed to the interface along any field there.", "check_against_measurements": {"summary": "The barriers were compared with published measurements on 249 pairs, whatever face was measured and with a pair's two barriers related by its measured gap, and were 0.45 eV off for electrons and 0.53 for holes (root mean square), with the largest misses on wide gaps. Their differences between two substrates under one metal beat predicting none, though for electrons only narrowly without the gaps of over 5 eV, but those between two metals on one substrate didn't: they were 0.44 eV off against 0.38, though 70% of those measured at 0.2 eV or more had the right sign. The works were compared with those of 62 pairs, mostly from liquid drops on ceramics or glass and then raised by 28% (the median by which the solid metals' calculated surface energies exceed their liquids' measured surface tensions), and were 0.76 J/m² too high on average, most of all on nitrides, SiC and diamond, and their differences were worse than predicting none (1.04 against 0.54 J/m²). The dipole is unchecked. Where two metals' barriers were calculated to differ by 0.65 eV or more, the measured difference was typically a third of that, so a ranking of metals is the calculation's, and may not hold in real contacts. The 25 electron barriers that were calculated at 0.6 eV or less, with 1.5 eV or more for holes, were 0.5 eV too low on average. About a fifth of the library was added after this comparison: most of its magnets, ordered alloys and semimetals, every crystal of over 24 atoms, and those with Pr, Nd or a noble gas. Eleven electron barriers with those metals, seven of them Cr's, were then 0.77 eV off, or 0.43 without Cr on BN, which was 2.2 eV too low. Three more were stopped unfinished.", "properties": {"electron barrier": {"bar": "missed, with an error in a change of substrate of 0.63 eV, against a bar of 0.40 and 1.31 for predicting no change", "least_change_taken_as_resolved": "0.65 eV"}, "hole barrier": {"bar": "missed, with an error in a change of substrate of 0.80 eV, against a bar of 0.40 and 1.71 for predicting no change", "least_change_taken_as_resolved": "0.8 eV"}}, "failed": {"a barrier's change between two metals on one substrate": "an error of 0.44 eV, against a bar of 0.40 and 0.38 for predicting no change", "work of separation": "an error in a change of 1.04 J/m², against a bar of 0.45 and 0.54 for predicting no change"}}, "known_limit": "Against measurements of liquid metals on crystals with a gap, this method's works of separation did worse than predicting no change. They are those of ideal, clean faces, and can be many times the measured ones, above all on diamond, SiC and nitrides. Our DFT code often warns that a k-mesh, which is shifted off Γ, lacks the crystal's symmetry. For 107 bulk crystals with that warning, the HSE06 gaps were within 0.1 eV of VASP's. Its effect on the slabs is untested.", "warnings": ["Nothing tests how far the two crystals would react in time, or whether this interface could be grown. Other faces, endings or oxygen contents can give very different values."], "caution": "Some of these results are doubtful; see the notes after them.", "substrate": {"formula": "AgInTe2", "space_group": "I-42d", "lattice_lengths_A": [6.496, 6.496, 12.691], "face": "(001)", "cells_in_the_ending": 1, "outer_planes_before_relaxing": "Te, AgIn at 1.6 Å (the cut goes through a plane of Te₂, and leaves it partly filled, with Te)", "on_the_relaxed_bare_face": "each element's outermost atom lies at a depth of 0.0 Å for Te, 1.9 Å for Ag and 2.1 Å for In", "hse06_gap_eV": 0.8, "r2scan_rvv10_gap_without_spin_orbit_coupling_eV": 0.55, "spin_orbit_coupling_included": true, "bare_ionisation_energy_eV": 5.77, "bare_electron_affinity_eV": 4.97}, "film": {"formula": "V3S", "space_group": "I-42m", "lattice_lengths_A": [9.382, 9.382, 4.521], "face": "(110)", "cells_in_the_ending": 1, "outer_planes_before_relaxing": "V₃, S₂ at 0.7 Å, V at 1.4 Å, V₄ at 2.7 Å", "on_the_relaxed_bare_face": "each element's outermost atom lies at a depth of 0.0 Å for S and 0.8 Å for V", "note": "The lattice lengths are the unstrained crystal's, and the bare levels the strained film's.", "bare_work_function_eV": 4.1}, "fit": "3 cells of V₃S(110) on 2 of AgInTe₂(001), with [1-13] along [110], in 84.4 Å² and 152 atoms; the film is strained by −2.1% and −4.2% in the plane and +2.9% along its normal", "values": {"electron_barrier_eV": 0.26, "hole_barrier_eV": 0.54, "work_of_separation_J_per_m2": 1.62, "shortest_distance_across_A": 2.62, "interface_dipole_eV": -1.13}, "standard_errors": {}, "definitions": {"electron_barrier_eV": "The substrate's conduction edge less the Fermi level.", "hole_barrier_eV": "The Fermi level less the substrate's valence edge.", "work_of_separation_J_per_m2": "The energy to part the interface into two relaxed slabs, with the film still strained.", "shortest_distance_across_A": "The shortest distance between an atom of the substrate and one of the film.", "interface_dipole_eV": "How far joining raises the film's levels against the substrate's, from where a common vacuum level puts them."}, "search": ["the learned potential PET-MAD, with D3's dispersion, relaxed 64 placings, and has a work of separation of 1.61 J/m² for this one", "AgInTe₂ ends, before relaxing and in one cell of its face, in Te, AgIn at 1.6 Å (the cut goes through a plane of Te₂, and leaves it partly filled, with Te)", "V₃S ends, before relaxing and in one cell of its face, in V₃, S₂ at 0.7 Å, V at 1.4 Å, V₄ at 2.7 Å"], "other_endings": [], "bonding": "shortest distance across 2.62 Å (V–Te, the film's atom first); contacts within 1.17 times their covalent radii and 0.7 Å of both atoms' shortest: V–Te 10.7 per nm² at 2.62–2.95 Å, V–In 7.1 per nm² at 2.78–3.33 Å, V–Ag 5.9 per nm² at 2.80–3.48 Å", "structure": {"cell_A": [[6.496, 6.496, 0.0], [-6.496, 6.496, 0.0], [0.0, 0.0, 48.0]], "symbols": "Te Ag In Te Te Ag In Te Te Ag In Te Te Ag In Te Te Ag In Te Te Ag In Te Te Ag In Te Te Ag In Te Te Ag In Te Te Ag In Te Te Ag In Te Te Ag In Te Te Ag In Te Te Ag In Te V V V S S V V V V V V S S V V V V V V S S V V V V V V S S V V V V V V S S V V V V V V S S V V V V V V S S V V V V V V S S V V V V V V S S V V V V V V S S V V V V V V S S V V V V V V S S V V V", "substrate_atoms": 56, "positions_from_the_learned_potential_A": [[4.59, 5.43, 6.52], [-2.35, 10.09, 8.39], [5.99, 6.09, 8.68], [1.65, 4.73, 9.83], [-1.73, 8.14, 10.15], [3.06, 6.34, 11.58], [0.05, 9.76, 11.62], [4.87, 4.9, 13.18], [-4.87, 8.09, 13.18], [0.0, 0.0, 14.77], [3.25, 3.25, 14.77], [-1.6, 8.12, 16.35], [1.6, 4.87, 16.35], [0.0, 3.25, 17.94], [-3.25, 6.5, 17.94], [1.62, 1.65, 19.53], [-1.62, 11.34, 19.53], [3.25, 3.25, 21.11], [0.0, 0.0, 21.11], [1.65, 4.87, 22.7], [-1.65, 8.12, 22.7], [-3.22, 6.64, 24.37], [-0.03, 3.34, 24.18], [-2.02, 10.88, 26.1], [1.07, 1.29, 25.55], [5.64, 6.67, 27.3], [-2.86, 7.99, 27.08], [1.54, 3.89, 28.06], [-1.9, 5.43, 6.52], [-2.35, 3.6, 8.39], [-0.51, 6.09, 8.68], [1.65, 11.23, 9.83], [4.76, 8.14, 10.15], [-3.43, 6.34, 11.58], [0.05, 3.26, 11.62], [-1.62, 4.9, 13.18], [1.62, 8.09, 13.18], [0.0, 6.5, 14.77], [3.25, 9.74, 14.77], [-1.6, 1.62, 16.35], [1.6, 11.37, 16.35], [0.0, 9.74, 17.94], [3.25, 6.5, 17.94], [1.62, 8.15, 19.53], [-1.62, 4.84, 19.53], [-3.25, 3.25, 21.11], [0.0, 6.5, 21.11], [-4.84, 4.87, 22.7], [4.84, 8.12, 22.7], [3.73, 6.12, 24.16], [-0.07, 9.84, 24.42], [-1.99, 4.51, 25.71], [1.09, 8.28, 27.13], [-0.55, 5.97, 27.51], [3.96, 8.87, 27.65], [-4.79, 5.32, 27.73], [1.28, 2.88, 41.48], [4.79, 5.29, 41.16], [0.45, 0.47, 41.15], [0.49, 11.16, 41.45], [4.81, 7.59, 41.42], [-0.65, 2.88, 40.3], [-0.69, 10.58, 39.04], [1.48, 1.68, 39.03], [3.6, 5.44, 39.04], [5.77, 6.82, 39.02], [-2.75, 9.39, 37.77], [4.75, 7.51, 37.07], [0.41, 11.28, 37.08], [0.42, 0.58, 36.59], [4.73, 5.2, 36.59], [-0.64, 9.39, 36.34], [-0.64, 2.89, 34.95], [0.4, 11.73, 34.73], [4.73, 7.13, 34.68], [4.76, 4.79, 34.24], [0.4, 1.0, 34.09], [1.56, 2.94, 33.49], [3.64, 4.22, 32.27], [-0.68, 1.84, 32.2], [-0.72, 12.11, 32.33], [-5.01, 6.95, 32.11], [-0.58, 9.61, 30.9], [0.42, 1.29, 30.15], [4.7, 4.97, 30.29], [4.76, 7.23, 29.95], [0.38, 11.97, 29.97], [-2.93, 9.61, 29.58], [-0.89, 9.38, 41.48], [-3.87, 5.29, 41.16], [-1.71, 6.96, 41.15], [-1.68, 4.67, 41.45], [-3.85, 7.59, 41.42], [-2.82, 9.38, 40.3], [-2.85, 4.09, 39.04], [-0.68, 8.17, 39.03], [-5.06, 5.44, 39.04], [-2.9, 6.82, 39.02], [1.58, 9.39, 37.77], [-3.91, 7.51, 37.07], [-1.76, 4.78, 37.08], [-1.75, 7.07, 36.59], [-3.93, 5.2, 36.59], [-2.8, 2.89, 36.34], [-2.81, 9.39, 34.95], [-1.75, 5.22, 34.75], [-3.94, 7.13, 34.68], [-3.92, 4.79, 34.28], [-1.78, 7.47, 34.07], [-0.63, 9.42, 33.5], [1.4, 10.68, 32.36], [-2.88, 8.33, 32.18], [-2.81, 5.68, 32.47], [-0.66, 6.96, 32.09], [-2.78, 3.14, 30.97], [-1.73, 7.77, 30.14], [-3.97, 5.07, 30.62], [-3.91, 7.2, 29.77], [-1.82, 5.45, 29.98], [1.5, 9.72, 29.52], [3.44, 9.38, 41.48], [0.46, 5.29, 41.16], [2.62, 6.96, 41.15], [2.65, 4.67, 41.45], [0.48, 7.59, 41.42], [1.51, 9.38, 40.3], [1.48, 4.09, 39.04], [3.65, 8.17, 39.03], [-0.73, 5.44, 39.04], [1.44, 6.82, 39.02], [-0.58, 2.89, 37.77], [0.42, 7.51, 37.07], [2.57, 4.78, 37.08], [2.58, 7.07, 36.59], [0.4, 5.2, 36.59], [1.53, 2.89, 36.34], [1.53, 9.39, 34.95], [2.59, 5.22, 34.73], [0.38, 7.13, 34.68], [0.43, 4.78, 34.29], [2.55, 7.49, 34.11], [-2.79, 2.94, 33.52], [-0.73, 4.21, 32.36], [1.45, 8.34, 32.21], [1.53, 5.66, 32.47], [3.68, 6.99, 32.16], [1.54, 3.16, 30.88], [2.59, 7.79, 30.21], [0.33, 5.19, 30.58], [0.44, 7.31, 29.73], [2.53, 5.51, 30.03], [-0.71, 3.28, 29.66]], "relaxed_positions_A": [[4.59, 5.43, 6.52], [-2.35, 10.09, 8.39], [5.99, 6.09, 8.68], [1.65, 4.73, 9.83], [-1.73, 8.14, 10.15], [3.06, 6.34, 11.58], [0.05, 9.76, 11.62], [4.87, 4.9, 13.18], [-4.87, 8.09, 13.18], [0.0, 0.0, 14.77], [3.25, 3.25, 14.77], [-1.6, 8.12, 16.35], [1.6, 4.87, 16.35], [0.0, 3.25, 17.94], [-3.25, 6.5, 17.94], [1.62, 1.65, 19.53], [-1.62, 11.34, 19.53], [3.25, 3.25, 21.11], [0.0, 0.0, 21.11], [1.65, 4.87, 22.7], [-1.65, 8.12, 22.7], [-3.18, 6.5, 24.22], [0.03, 3.28, 24.24], [-1.94, 11.11, 26.16], [1.26, 1.26, 25.61], [5.74, 6.86, 27.49], [-2.75, 8.15, 27.24], [1.61, 3.87, 28.19], [-1.9, 5.43, 6.52], [-2.35, 3.6, 8.39], [-0.51, 6.09, 8.68], [1.65, 11.23, 9.83], [4.76, 8.14, 10.15], [-3.43, 6.34, 11.58], [0.05, 3.26, 11.62], [-1.62, 4.9, 13.18], [1.62, 8.09, 13.18], [0.0, 6.5, 14.77], [3.25, 9.74, 14.77], [-1.6, 1.62, 16.35], [1.6, 11.37, 16.35], [0.0, 9.74, 17.94], [3.25, 6.5, 17.94], [1.62, 8.15, 19.53], [-1.62, 4.84, 19.53], [-3.25, 3.25, 21.11], [0.0, 6.5, 21.11], [-4.84, 4.87, 22.7], [4.84, 8.12, 22.7], [3.68, 6.14, 24.12], [-0.07, 9.86, 24.5], [-1.94, 4.51, 25.74], [1.13, 8.26, 27.34], [-0.62, 5.97, 27.66], [3.97, 9.03, 27.86], [-4.71, 5.37, 27.91], [1.29, 3.06, 41.72], [4.8, 5.47, 41.4], [0.46, 0.64, 41.4], [0.49, 11.34, 41.69], [4.82, 7.76, 41.67], [-0.65, 3.06, 40.55], [-0.68, 10.76, 39.28], [1.49, 1.85, 39.28], [3.6, 5.62, 39.28], [5.77, 7.0, 39.27], [-2.74, 9.57, 38.01], [4.76, 7.69, 37.31], [0.41, 11.45, 37.33], [0.43, 0.76, 36.83], [4.74, 5.37, 36.83], [-0.63, 9.57, 36.59], [-0.63, 3.07, 35.19], [0.41, 11.91, 34.93], [4.76, 7.25, 34.92], [4.76, 4.95, 34.42], [0.43, 1.21, 34.41], [1.59, 3.08, 33.71], [3.64, 4.29, 32.46], [-0.7, 1.91, 32.47], [-0.71, 12.17, 32.45], [-5.02, 7.01, 32.45], [-0.57, 9.62, 31.12], [0.42, 1.27, 30.48], [4.75, 4.95, 30.39], [4.77, 7.27, 30.14], [0.41, 12.0, 30.13], [-2.93, 9.58, 29.82], [-0.88, 9.55, 41.72], [-3.87, 5.47, 41.4], [-1.7, 7.14, 41.4], [-1.67, 4.85, 41.69], [-3.84, 7.76, 41.67], [-2.81, 9.56, 40.55], [-2.85, 4.27, 39.28], [-0.68, 8.35, 39.28], [-5.06, 5.62, 39.28], [-2.89, 7.0, 39.27], [1.59, 9.57, 38.01], [-3.9, 7.69, 37.31], [-1.75, 4.96, 37.33], [-1.74, 7.25, 36.83], [-3.92, 5.37, 36.83], [-2.8, 3.07, 36.59], [-2.8, 9.57, 35.19], [-1.74, 5.41, 34.94], [-3.91, 7.26, 34.93], [-3.91, 4.96, 34.47], [-1.75, 7.68, 34.38], [-0.62, 9.58, 33.72], [1.41, 10.75, 32.56], [-2.87, 8.43, 32.44], [-2.8, 5.73, 32.59], [-0.66, 7.03, 32.41], [-2.73, 3.12, 31.13], [-1.74, 7.74, 30.42], [-3.94, 5.03, 30.77], [-3.92, 7.2, 30.06], [-1.8, 5.41, 30.14], [1.52, 9.71, 29.69], [3.45, 9.55, 41.72], [0.47, 5.47, 41.4], [2.63, 7.14, 41.4], [2.66, 4.85, 41.69], [0.49, 7.76, 41.67], [1.52, 9.56, 40.55], [1.48, 4.27, 39.28], [3.65, 8.35, 39.28], [-0.73, 5.62, 39.28], [1.44, 7.0, 39.27], [-0.58, 3.07, 38.01], [0.43, 7.69, 37.31], [2.58, 4.96, 37.33], [2.59, 7.25, 36.83], [0.41, 5.37, 36.83], [1.53, 3.07, 36.59], [1.53, 9.57, 35.19], [2.6, 5.41, 34.94], [0.41, 7.26, 34.92], [0.44, 4.94, 34.47], [2.58, 7.69, 34.42], [-2.76, 3.08, 33.74], [-0.71, 4.28, 32.54], [1.46, 8.42, 32.47], [1.52, 5.73, 32.58], [3.68, 7.05, 32.48], [1.58, 3.16, 31.05], [2.58, 7.76, 30.49], [0.36, 5.15, 30.71], [0.43, 7.3, 29.94], [2.6, 5.51, 30.16], [-0.65, 3.23, 29.79]], "largest_force_eV_per_A": 0.07}, "notes_on_the_results": {"warnings": ["AgInTe₂'s bare levels, and so the dipole, are those of its partly filled plane, and may be far from a real surface's. So may the line-up, where the crystals hardly bond.", "The joined cell has rearranged, moving an atom of In in AgInTe₂ by 1.7 Å, and another search could end elsewhere.", "Alone, the slab of V₃S has rearranged, moving an atom of S by 1.4 Å. Its bare levels are that slab's, and the work is measured against it."]}, "run_times": ["structure search with the learned potential PET-MAD and D3 (152 atoms): 525 s on 16 vCPUs (AMD EPYC).", "r²SCAN+rVV10 potentials and edges of a bulk crystal in our DFT code (8 atoms): 6 s on 16 vCPUs (AMD EPYC).", "HSE06 band edges of a bulk crystal in our DFT code (8 atoms): 16 s on 16 vCPUs (AMD EPYC).", "r²SCAN+rVV10 relaxation of a slab in our DFT code, 3 runs (56 to 152 atoms): 55 to 824 s each on 16 vCPUs (AMD EPYC).", "r²SCAN+rVV10 single point of a slab in our DFT code (152 atoms): 318 s on 60 vCPUs (AMD EPYC).", "r²SCAN+rVV10 single point of a slab in our DFT code, 2 runs (56 to 96 atoms): 79 to 274 s each on 16 vCPUs (AMD EPYC)."]}